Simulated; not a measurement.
{"subject": "Diffusion of O along the coincidence interface of Cu(111) with Ta-terminated trigonal Ta2N(0001)", "series": ["Solutes and the host's own atoms diffusing along the coincidence interface of Cu(111) with Ta-terminated trigonal Ta2N(0001), in which the moving element changes", "Diffusion of O along interfaces of Cu (fcc), in which the liner or cap changes"], "method": "Plane-wave PAW r²SCAN, at a cutoff of 540 eV, with no spin–orbit coupling, zero-point energy, tunnelling or entropy. The periodic cell has 145 sites and one defect, 9.1 Å from its images. Its size is fixed, as are the atoms at its second interface, 14.7 Å away through the Cu and 9.8 Å on the other side. The perfect crystal's cell has 108 sites, and meshes that are about as dense. A learned potential proposed the defect's forms and the hops between them, some of several atoms at once, from 4.5 Å into the Cu, where heights are negative, to 1.0 Å beyond the interface. The guest wasn't tried on the sites of the Ta2N or inside that, where it may lie lower. An optimiser of ours then relaxed on r²SCAN's forces the forms that might be lowest, and the forms and saddles of the lowest routes, aiming at 0.03 eV/Å, on 6 k-points and with a Gaussian smearing of 0.25 eV. Those runs had no spin. Hops in which atoms pass from site to site in a ring round the cell were left out. Each relaxed hop was traced from end to end, in steps that move no atom by more than about 1 Å, so a short one may have no points but its ends and its top. No frequencies were calculated. Each energy is a single point on 34 k-points, with a search for lower electronic states, extrapolated from a smearing of 0.15 eV. There the program solves a few k-points and interpolates to the rest, and the search's trials take a coarser mesh. The other methods are such single points on r²SCAN's deciding structures, on 34 k-points, scaled to their own volume of Cu: PBEsol (510 eV, lengths × 0.9964) and RPBE (510 eV, lengths × 1.0269). Lengths, charges and moments are r²SCAN's. A route is a chain of hops that carries O on without end, at least partly along the named direction, and its migration barrier is its highest point over that defect's lowest form. Each activation energy counts from the lowest state in its own cell, so where the interface binds the mover it can have a higher one than the crystal and still carry more. An activation energy adds the cost of forming that defect from the lowest state of O in the same cell, with the host's atoms taken from or given to the perfect crystal. O was made to travel only as an interstitial.", "known_errors": "In random cases without a gap, a second search, twice as hard and on another potential, changed the easiest direction's value by 0.03 eV on average (2% of the mean value), and by over 0.1 eV in 4 of 32, and the other direction's by 0.02 eV on average (1% of the mean value), and by over 0.1 eV in 3 of 32. In tests, mostly of metals' grain boundaries, a new search in a cell of about twice the area changed the easiest direction's value by 0.15 eV on average (8% of the mean value), and by over 0.1 eV in 7 of 12, and the other direction's by 0.13 eV on average (6% of the mean value), and by over 0.1 eV in 3 of 11. One ordered boundary or interface at 0 K isn't a real one, which is more disordered and has many routes.", "lab_check": "This sort missed its lab check, of activation energies along wires' interfaces. Differences between liners or caps were off by 0.39 eV, or 128% of their measured size. Real liners and caps are often amorphous, and ours are crystals.", "clean_interface": {"method": "r²SCAN", "surface_cells_of_wire_and_partner": [13, 9], "angle_between_their_shortest_lattice_vectors_deg": 13.9, "wire_strain_percent": 0, "partner_principal_strains_percent": [-1.2, -1.2], "wire_thickness_A": 14.7, "partner_thickness_A": 9.8, "wire_atoms_in_a_full_layer": 13, "wire_atoms_added_at_the_interface": 0, "wires_outer_layers": [{"atoms": 13, "spacing_from_the_partners_first_layer_A": 2.23}], "pairs_across_the_interface": {"Cu-N": {"shortest_A": 3.5}, "Cu-Ta": {"shortest_A": 2.48, "within_3.62_A": {"pairs_per_nm2": 51.4, "mean_A": 2.85}}}, "work_of_separation_J_m2": 3.96, "work_of_parting_one_layer_within_the_wire_J_m2": 2.92, "found_by": "learned potentials' searches over translations and the number of the wire's atoms, with the lowest forms relaxed in r²SCAN. The orientation and termination were chosen, and the interface was kept sharp."}, "doubts": ["Some of these results are doubtful; see the notes after them."], "in_the_perfect_crystal": [{"defect": "O on a site", "searched": {"PET-MAD": {"starts": 5, "forms": 1}, "r²SCAN": {"forms": 1}}, "forms": [{"form": "A", "O": {"neighbours_A": {"Cu": [2.0, 2.0, 2.0, 2.0]}, "next_atom_beyond_those_A": 2.66, "Voronoi_volume_A3": 10.8, "from_the_nearest_Cu_site_A": 0.98, "Bader_charge_e": -1.06}, "over_the_lowest_form_eV": {"r²SCAN": 0.0}}], "lowest_form_over_the_lowest_state_of_O_here_eV": {"r²SCAN": 0.28, "PBEsol": 0.25, "RPBE": 0.21}}, {"defect": "O as an interstitial", "searched": {"PET-MAD": {"starts": 23, "forms": 2, "paths": 8}, "r²SCAN": {"forms": 2, "paths": 1}}, "forms": [{"form": "A", "O": {"neighbours_A": {"Cu": [1.96, 1.96, 1.96, 1.97, 1.97, 1.97]}, "next_atom_beyond_those_A": 3.13, "Voronoi_volume_A3": 7.6, "Bader_charge_e": -1.17}, "over_the_lowest_form_eV": {"r²SCAN": 0.0}}, {"form": "B", "O": {"neighbours_A": {"Cu": [1.85, 1.85, 1.85, 1.85]}, "next_atom_beyond_those_A": 2.99, "Voronoi_volume_A3": 9.1, "Bader_charge_e": -1.09}, "over_the_lowest_form_eV": {"r²SCAN": 0.46}}], "lowest_form_over_the_lowest_state_of_O_here_eV": {"r²SCAN": 0.0, "PBEsol": 0.0, "RPBE": 0.0}, "main_hops": [{"hop": 1, "between_forms": ["A", "B"], "atoms_that_move_A": [["O", 1.54]], "O_at_the_top": {"neighbours_A": {"Cu": [1.84, 1.84, 1.85, 2.1]}, "next_atom_beyond_those_A": 2.49, "Voronoi_volume_A3": 8.6, "Bader_charge_e": -1.1}, "top_over_its_two_ends_eV": {"r²SCAN": [0.59, 0.14]}, "top_over_the_lowest_form_eV": {"r²SCAN": 0.59}}], "lowest_route_in_any_direction": {"hops_in_a_repeat": 2, "repeat_A": 2.53, "highest_hop": 1, "migration_barrier_eV": {"r²SCAN": 0.59, "PBEsol": 0.57, "RPBE": 0.47}}}], "at_the_interface": [{"defect": "O on a site", "searched": {"PET-MAD": {"starts": 26, "forms": 10}, "r²SCAN": {"forms": 1}}, "forms": [{"form": "A", "O": {"height_A": -0.08, "neighbours_A": {"Ta": [2.06, 2.1, 2.1], "Cu": [2.12, 2.18], "N": [2.53]}, "next_atom_beyond_those_A": 2.94, "Voronoi_volume_A3": 11.5, "from_the_nearest_Cu_site_A": 1.26, "Bader_charge_e": -1.26}, "over_the_lowest_form_eV": {"r²SCAN": 0.0}}], "lowest_form_over_the_lowest_state_of_O_here_eV": {"r²SCAN": 0.11, "PBEsol": 0.12, "RPBE": 0.32}}, {"defect": "O as an interstitial", "searched": {"PET-MAD": {"starts": 106, "forms": 30, "paths": 220}, "r²SCAN": {"forms": 8, "paths": 11, "further_tops_looked_at": 6}}, "forms": [{"form": "A", "O": {"height_A": 0.33, "neighbours_A": {"Ta": [2.03, 2.05, 2.05], "Cu": [2.08]}, "next_atom_beyond_those_A": 2.41, "Voronoi_volume_A3": 10.2, "Bader_charge_e": -1.31}, "over_the_lowest_form_eV": {"r²SCAN": 0.0}}, {"form": "B", "O": {"height_A": -0.0, "neighbours_A": {"Cu": [2.02, 2.2, 2.21], "Ta": [2.07, 2.08, 2.09], "N": [2.48]}, "next_atom_beyond_those_A": 3.01, "Voronoi_volume_A3": 9.5, "Bader_charge_e": -1.28}, "atoms_between_sites": ["Cu", "O"], "over_the_lowest_form_eV": {"r²SCAN": 0.18}}, {"form": "C", "O": {"height_A": 0.33, "neighbours_A": {"Ta": [2.03, 2.05, 2.05], "Cu": [2.13, 2.17]}, "next_atom_beyond_those_A": 2.66, "Voronoi_volume_A3": 10.1, "Bader_charge_e": -1.31}, "atoms_between_sites": ["Cu", "Cu", "O"], "host_atoms_well_off_their_sites": 1, "over_the_lowest_form_eV": {"r²SCAN": 0.33}}, {"form": "D", "O": {"height_A": 0.04, "neighbours_A": {"Cu": [2.0, 2.04], "Ta": [2.05, 2.06, 2.07]}, "next_atom_beyond_those_A": 2.46, "Voronoi_volume_A3": 9.4, "Bader_charge_e": -1.29}, "atoms_between_sites": ["Cu", "O"], "host_atoms_well_off_their_sites": 1, "over_the_lowest_form_eV": {"r²SCAN": 0.4}}, {"form": "E", "O": {"height_A": 0.46, "neighbours_A": {"Cu": [1.93], "Ta": [1.99, 1.99, 2.01]}, "next_atom_beyond_those_A": 2.6, "Voronoi_volume_A3": 10.0, "Bader_charge_e": -1.32}, "over_the_lowest_form_eV": {"r²SCAN": 0.48}}, {"form": "F", "O": {"height_A": 0.15, "neighbours_A": {"Cu": [1.87], "Ta": [2.01, 2.01, 2.05]}, "next_atom_beyond_those_A": 2.38, "Voronoi_volume_A3": 9.6, "Bader_charge_e": -1.28}, "over_the_lowest_form_eV": {"r²SCAN": 0.71}}, {"form": "G", "O": {"height_A": 0.15, "neighbours_A": {"Cu": [1.87], "Ta": [2.01, 2.01, 2.05]}, "next_atom_beyond_those_A": 2.37, "Voronoi_volume_A3": 9.6, "Bader_charge_e": -1.28}, "over_the_lowest_form_eV": {"r²SCAN": 0.71}}], "lowest_form_over_the_lowest_state_of_O_here_eV": {"r²SCAN": 0.0, "PBEsol": 0.0, "RPBE": 0.0}, "main_hops": [{"hop": 1, "between_forms": ["B", "A"], "atoms_that_move_A": [["O", 1.8]], "O_at_the_top": {"height_A": 0.14, "neighbours_A": {"Cu": [1.95], "Ta": [1.97, 1.97]}, "next_atom_beyond_those_A": 2.28, "Voronoi_volume_A3": 10.4, "Bader_charge_e": -1.26}, "top_over_its_two_ends_eV": {"r²SCAN": [1.05, 1.23]}, "top_over_the_lowest_form_eV": {"r²SCAN": 1.23}}, {"hop": 2, "between_forms": ["G", "E"], "atoms_that_move_A": [["O", 1.74]], "O_at_the_top": {"height_A": 0.14, "neighbours_A": {"Ta": [1.97, 1.98], "Cu": [1.98, 1.99]}, "next_atom_beyond_those_A": 2.49, "Voronoi_volume_A3": 10.1, "Bader_charge_e": -1.29}, "top_over_its_two_ends_eV": {"r²SCAN": [0.69, 0.91]}, "top_over_the_lowest_form_eV": {"r²SCAN": 1.4}}, {"hop": 3, "between_forms": ["F", "C"], "atoms_that_move_A": [["O", 1.85], ["Cu", 0.85]], "O_at_the_top": {"height_A": 0.05, "neighbours_A": {"Ta": [1.99, 2.0], "Cu": [2.04, 2.07, 2.25]}, "next_atom_beyond_those_A": 2.53, "Voronoi_volume_A3": 9.9, "Bader_charge_e": -1.27}, "top_over_its_two_ends_eV": {"r²SCAN": [0.69, 1.06]}, "top_over_the_lowest_form_eV": {"r²SCAN": 1.4}}, {"hop": 4, "between_forms": ["E", "D"], "atoms_that_move_A": [["O", 1.85]], "O_at_the_top": {"height_A": 0.08, "neighbours_A": {"Ta": [1.99, 2.0], "Cu": [2.03, 2.16, 2.18]}, "next_atom_beyond_those_A": 2.52, "Voronoi_volume_A3": 9.9, "Bader_charge_e": -1.28}, "top_over_its_two_ends_eV": {"r²SCAN": [0.99, 1.07]}, "top_over_the_lowest_form_eV": {"r²SCAN": 1.47}}], "lowest_route_along_[-101]": {"highest_hop": 4, "migration_barrier_eV": {"r²SCAN": 1.47, "PBEsol": 1.38, "RPBE": 1.37}}, "lowest_route_along_[1-21]": {"highest_hop": 4, "migration_barrier_eV": {"r²SCAN": 1.47, "PBEsol": 1.38, "RPBE": 1.37}}}], "result": {"in the perfect crystal": {"carried_in_r²SCAN_by": "O as an interstitial", "activation_energy_eV": {"r²SCAN": 0.59, "PBEsol": 0.57, "RPBE": 0.47}}, "along [-101]": {"carried_in_r²SCAN_by": "O as an interstitial", "activation_energy_eV": {"r²SCAN": 1.47, "PBEsol": 1.38, "RPBE": 1.37}}, "along [1-21]": {"carried_in_r²SCAN_by": "O as an interstitial", "activation_energy_eV": {"r²SCAN": 1.47, "PBEsol": 1.38, "RPBE": 1.37}}, "segregation_energy_eV_negative_if_bound": {"r²SCAN": -2.53, "PBEsol": -2.49, "RPBE": -2.52}, "easiest_top_over_the_lowest_state_in_the_perfect_crystal_eV": {"r²SCAN": -1.06, "PBEsol": -1.11, "RPBE": -1.15}, "easiest_direction_less_the_perfect_crystal_eV": {"r²SCAN": 0.88, "PBEsol": 0.81, "RPBE": 0.91}, "agreement": "The methods agree on the sign. In r²SCAN, PBEsol and RPBE the activation energy is higher along the interface. They span 0.10 eV, or 11% of the largest.", "with_the_segregation_energy_counted": {"about": "That difference plus the segregation energy is the change in the activation energy of the flux of O, while it's dilute and in equilibrium with the perfect crystal. A strongly bound one soon fills its sites, and then gains less.", "easiest_direction_less_the_perfect_crystal_eV": {"r²SCAN": -1.66, "PBEsol": -1.69, "RPBE": -1.62}, "agreement": "The methods agree on the sign. In r²SCAN, PBEsol and RPBE that flux has a lower activation energy along the interface. They span 0.07 eV, or 4% of the largest."}, "log10_rates": {"about": "The common logarithm of (kT/h) exp(−E/kT), per second, with that activation energy as E. The prefactor is assumed, and entropies and correlation are left out, so it may be off by a few powers of ten.", "at_100_C": {"easiest direction": {"r²SCAN": -7.0, "PBEsol": -5.7, "RPBE": -5.6, "spread": 1.4}, "perfect crystal": {"r²SCAN": 4.9, "PBEsol": 5.2, "RPBE": 6.5, "spread": 1.6}}, "at_400_C": {"easiest direction": {"r²SCAN": 2.1, "PBEsol": 2.8, "RPBE": 2.9, "spread": 0.8}, "perfect crystal": {"r²SCAN": 8.7, "PBEsol": 8.9, "RPBE": 9.6, "spread": 0.9}}}}, "structures": {"of": "O as an interstitial, at the interface, relaxed in r²SCAN", "cell_A": [[8.849, 2.1896, 0.0], [-6.3207, 6.5687, 0.0], [0.0, 0.0, 24.4581]], "interface_at_z_A": 12.23, "symbols": "Cu Cu Cu Cu Cu Cu Cu Cu Cu Cu Cu Cu Cu N N N N N N N N N Ta Ta Ta Ta Ta Ta Ta Ta Ta Cu Cu Cu Cu Cu Cu Cu Cu Cu Cu Cu Cu Cu Cu Cu Cu Cu Cu Cu Cu Cu Cu Cu Cu Cu Cu Cu Cu Cu Cu Cu Cu Cu Cu Cu Cu Cu Cu Cu Cu Cu Cu Cu Cu Cu Cu Cu Cu Cu Cu Cu Cu Cu Cu Cu Cu Cu Cu Cu Cu Cu Cu Cu Cu Cu Cu Cu Cu Cu Cu Cu Cu Cu Cu Cu Cu Cu Cu Ta Ta Ta Ta Ta Ta Ta Ta Ta N N N N N N N N N Ta Ta Ta Ta Ta Ta Ta Ta Ta Ta Ta Ta Ta Ta Ta Ta Ta Ta O", "lowest_form_A": [[5.65, 5.27, 23.28], [-4.49, 5.15, 23.07], [0.28, 0.52, 23.12], [-0.79, 2.68, 23.28], [-1.87, 5.09, 23.12], [-3.38, 7.3, 23.03], [1.64, 2.77, 23.07], [0.53, 4.94, 23.03], [-0.96, 7.4, 23.07], [4.1, 3.13, 23.12], [3.03, 5.29, 23.03], [1.48, 7.28, 23.03], [6.5, 2.99, 23.28], [1.26, 7.54, 19.55], [5.49, 3.16, 19.59], [-1.69, 6.8, 19.56], [3.37, 5.35, 19.55], [2.53, 2.43, 19.56], [-4.65, 6.08, 19.56], [0.41, 4.61, 19.55], [-0.44, 1.72, 19.59], [-2.54, 3.87, 19.59], [0.0, 6.32, 20.85], [4.21, 1.93, 20.85], [-2.97, 5.6, 20.85], [2.1, 4.14, 20.85], [1.27, 1.22, 20.85], [2.94, 7.04, 20.85], [-0.84, 3.46, 20.9], [7.21, 2.64, 20.9], [5.0, 4.84, 20.9], [6.74, 4.42, 0.88], [-3.36, 4.48, 0.79], [-4.64, 6.62, 0.71], [0.46, 2.18, 0.8], [-0.81, 4.37, 0.75], [-2.13, 6.6, 0.71], [2.95, 2.22, 0.71], [1.73, 4.41, 0.67], [0.38, 6.57, 0.68], [5.4, 2.21, 0.8], [4.23, 4.48, 0.75], [2.93, 6.66, 0.67], [7.94, 2.22, 0.76], [-0.84, 1.52, 2.84], [-2.12, 3.73, 2.83], [-3.39, 5.92, 2.81], [1.69, 1.53, 2.81], [0.43, 3.73, 2.79], [-0.86, 5.91, 2.78], [4.19, 1.52, 2.81], [2.94, 3.72, 2.78], [1.68, 5.91, 2.75], [0.41, 8.08, 2.8], [5.46, 3.71, 2.83], [4.19, 5.92, 2.8], [2.94, 8.1, 2.79], [-2.12, 5.21, 4.85], [-3.39, 7.4, 4.86], [1.67, 3.03, 4.84], [0.41, 5.22, 4.85], [-0.85, 7.4, 4.85], [4.2, 3.02, 4.85], [2.93, 5.21, 4.86], [1.68, 7.4, 4.87], [6.74, 3.02, 4.86], [5.46, 5.21, 4.86], [-4.65, 5.2, 4.87], [0.41, 0.83, 4.87], [-0.85, 3.03, 4.85], [-0.86, 4.5, 6.91], [-2.12, 6.68, 6.87], [2.93, 2.34, 6.87], [1.66, 4.52, 6.94], [0.41, 6.7, 6.94], [5.48, 2.33, 6.88], [4.2, 4.53, 6.91], [2.93, 6.7, 6.98], [7.99, 2.33, 6.94], [6.74, 4.52, 6.91], [-3.39, 4.49, 6.93], [-4.67, 6.7, 6.91], [0.39, 2.34, 6.89], [0.4, 3.81, 9.03], [-0.88, 5.92, 8.93], [4.22, 1.6, 8.83], [2.98, 3.84, 8.94], [1.67, 5.99, 9.08], [0.39, 8.18, 9.0], [5.52, 3.84, 8.93], [4.21, 6.04, 9.07], [2.88, 8.24, 9.05], [-0.86, 1.65, 9.02], [-2.13, 3.8, 9.03], [-3.42, 5.98, 8.91], [1.63, 1.69, 8.87], [1.84, 3.27, 11.04], [0.35, 5.24, 11.17], [-0.91, 7.26, 10.88], [4.36, 3.05, 10.81], [3.06, 5.37, 11.18], [1.58, 7.43, 11.19], [6.84, 3.02, 11.12], [5.48, 5.2, 11.16], [-4.82, 5.53, 11.15], [0.48, 1.21, 11.13], [-0.91, 3.2, 11.19], [-2.4, 5.3, 11.09], [-3.46, 7.55, 10.72], [6.04, 1.42, 13.31], [3.72, 3.76, 13.29], [-3.5, 7.14, 13.25], [1.68, 5.82, 13.4], [0.81, 2.9, 13.37], [2.52, 8.71, 13.37], [-1.25, 5.09, 13.38], [6.74, 4.35, 13.4], [4.62, 6.52, 13.37], [1.28, 7.51, 14.72], [5.45, 3.13, 14.62], [-1.71, 6.81, 14.6], [3.36, 5.34, 14.71], [2.53, 2.39, 14.61], [-4.65, 6.05, 14.69], [0.43, 4.61, 14.69], [-0.42, 1.66, 14.67], [-2.55, 3.88, 14.67], [-0.02, 6.31, 15.96], [4.2, 1.93, 15.89], [-2.95, 5.58, 15.94], [2.1, 4.11, 15.96], [1.26, 1.21, 15.95], [2.95, 7.04, 15.94], [-0.85, 3.39, 15.93], [7.15, 2.66, 15.95], [5.06, 4.84, 15.95], [5.89, 1.46, 18.29], [3.79, 3.64, 18.3], [-3.38, 7.29, 18.28], [1.68, 5.83, 18.29], [0.83, 2.91, 18.3], [8.84, 2.19, 18.3], [-1.28, 5.1, 18.3], [6.74, 4.37, 18.32], [4.64, 6.56, 18.3], [4.21, 1.93, 12.56]], "top_of_the_easiest_route_A": [[5.65, 5.27, 23.28], [-4.49, 5.15, 23.07], [0.28, 0.52, 23.12], [-0.79, 2.68, 23.28], [-1.87, 5.09, 23.12], [-3.38, 7.3, 23.03], [1.64, 2.77, 23.07], [0.53, 4.94, 23.03], [-0.96, 7.4, 23.07], [4.1, 3.13, 23.12], [3.03, 5.29, 23.03], [1.48, 7.28, 23.03], [6.5, 2.99, 23.28], [1.26, 7.54, 19.55], [5.49, 3.16, 19.59], [-1.69, 6.8, 19.56], [3.37, 5.35, 19.55], [2.53, 2.43, 19.56], [-4.65, 6.08, 19.56], [0.41, 4.61, 19.55], [-0.44, 1.72, 19.59], [-2.54, 3.87, 19.59], [0.0, 6.32, 20.85], [4.21, 1.93, 20.85], [-2.97, 5.6, 20.85], [2.1, 4.14, 20.85], [1.27, 1.22, 20.85], [2.94, 7.04, 20.85], [-0.84, 3.46, 20.9], [7.21, 2.64, 20.9], [5.0, 4.84, 20.9], [6.67, 4.33, 0.87], [-3.43, 4.39, 0.81], [-4.71, 6.52, 0.72], [0.4, 2.08, 0.81], [-0.88, 4.27, 0.76], [-2.19, 6.5, 0.71], [2.89, 2.12, 0.7], [1.66, 4.31, 0.67], [0.3, 6.47, 0.66], [5.34, 2.12, 0.78], [4.16, 4.39, 0.74], [2.86, 6.57, 0.67], [7.87, 2.12, 0.74], [-0.96, 1.35, 2.83], [-2.24, 3.57, 2.84], [-3.5, 5.76, 2.82], [1.58, 1.35, 2.82], [0.31, 3.55, 2.81], [-0.98, 5.73, 2.79], [4.08, 1.34, 2.8], [2.83, 3.54, 2.77], [1.55, 5.73, 2.74], [0.28, 7.9, 2.78], [5.33, 3.54, 2.82], [4.07, 5.75, 2.78], [2.82, 7.93, 2.77], [-2.29, 4.97, 4.88], [-3.54, 7.15, 4.87], [1.51, 2.77, 4.85], [0.24, 4.96, 4.86], [-1.02, 7.14, 4.87], [4.03, 2.77, 4.85], [2.76, 4.95, 4.82], [1.5, 7.13, 4.83], [6.56, 2.76, 4.84], [5.28, 4.96, 4.84], [-4.82, 4.95, 4.83], [0.24, 0.57, 4.84], [-1.03, 2.78, 4.86], [-1.08, 4.18, 6.94], [-2.33, 6.36, 6.94], [2.73, 2.0, 6.9], [1.45, 4.19, 6.92], [0.19, 6.36, 6.96], [5.24, 1.99, 6.93], [3.97, 4.2, 6.89], [2.71, 6.36, 6.89], [7.75, 1.98, 6.87], [6.48, 4.19, 6.87], [-3.62, 4.17, 6.89], [-4.87, 6.36, 6.86], [0.18, 2.0, 6.86], [0.2, 3.41, 8.95], [-1.12, 5.54, 9.07], [3.91, 1.16, 8.99], [2.72, 3.42, 8.95], [1.42, 5.61, 9.05], [0.09, 7.79, 9.01], [5.15, 3.42, 8.96], [3.91, 5.6, 9.0], [2.62, 7.78, 8.88], [-1.2, 1.26, 8.86], [-2.43, 3.4, 8.96], [-3.68, 5.54, 8.92], [1.42, 1.22, 8.84], [1.54, 2.56, 10.94], [0.24, 4.81, 11.19], [-1.31, 6.86, 11.18], [3.92, 2.45, 11.11], [2.67, 4.75, 11.14], [1.18, 7.13, 11.14], [6.3, 2.71, 10.98], [5.08, 4.83, 11.14], [-5.25, 4.83, 11.05], [0.09, 0.53, 10.71], [-1.09, 2.86, 10.92], [-2.6, 4.75, 11.13], [-3.86, 6.84, 10.93], [5.9, 1.44, 13.37], [3.81, 3.69, 13.37], [-3.31, 7.36, 13.32], [1.7, 5.85, 13.37], [0.81, 2.96, 13.34], [2.67, 8.62, 13.32], [-1.23, 5.14, 13.36], [6.65, 4.52, 13.38], [4.67, 6.58, 13.36], [1.31, 7.6, 14.65], [5.53, 3.19, 14.65], [-1.66, 6.84, 14.66], [3.39, 5.38, 14.68], [2.53, 2.45, 14.64], [-4.58, 6.12, 14.67], [0.43, 4.64, 14.68], [-0.38, 1.74, 14.69], [-2.5, 3.95, 14.71], [0.03, 6.37, 15.94], [4.24, 1.99, 15.92], [-2.92, 5.64, 15.94], [2.13, 4.16, 15.93], [1.3, 1.25, 15.97], [2.97, 7.09, 15.95], [-0.82, 3.45, 15.99], [7.2, 2.72, 15.94], [5.08, 4.89, 15.96], [5.9, 1.46, 18.29], [3.79, 3.64, 18.3], [-3.37, 7.3, 18.29], [1.68, 5.84, 18.28], [0.84, 2.92, 18.3], [8.85, 2.19, 18.3], [-1.27, 5.11, 18.3], [6.74, 4.38, 18.32], [4.64, 6.56, 18.3], [7.87, 3.36, 12.31]]}, "notes_on_the_results": {"doubts": ["For O as an interstitial, at the interface: at its highest point in either direction the two sides have sheared by 0.4 Å, which one defect couldn't do to a wide interface, so that barrier may depend on the cell's width."]}, "run_times": ["search for forms and paths on the learned potential PET-MAD, 18 runs (108 to 146 atoms): 2 to 2,478 s each on 8 vCPUs (AMD EPYC, Intel Xeon).", "search for forms and paths on the learned potential PET-MAD (146 atoms): 3,134 s on 16 vCPUs (Intel Xeon).", "force constants on the learned potential PET-MAD, from which DFT's optimiser starts, 15 runs (145 to 146 atoms): 43 to 146 s each on 8 vCPUs (AMD EPYC, Intel Xeon).", "r²SCAN relaxations of forms, paths and saddles in the DFT code, 3 runs (145 to 146 atoms): 545 to 1,417 s each on 16 vCPUs (AMD EPYC).", "r²SCAN single point, with a search for lower electronic states, in the DFT code, 16 runs (108 to 146 atoms): 37 to 70 s each on one H100.", "PBEsol stresses of the perfect crystal, for its lattice, in the DFT code (1 atoms): 4 s on 16 vCPUs (AMD EPYC).", "PBEsol single point, with a search for lower electronic states, in the DFT code, 3 runs (108 to 145 atoms): 281 to 930 s each on 16 vCPUs (AMD EPYC, Intel Xeon).", "RPBE stresses of the perfect crystal, for its lattice, in the DFT code (1 atoms): 5 s on 16 vCPUs (AMD EPYC).", "RPBE single point, with a search for lower electronic states, in the DFT code, 3 runs (108 to 145 atoms): 298 to 1,292 s each on 16 vCPUs (AMD EPYC, Intel Xeon).", "r²SCAN relaxations of forms, paths and saddles in the DFT code, 17 runs (146 atoms): 2 to 230 s each on one H100.", "PBEsol single point, with a search for lower electronic states, in the DFT code, 5 runs (108 to 146 atoms): 23 to 36 s each on one H100.", "RPBE single point, with a search for lower electronic states, in the DFT code, 5 runs (108 to 146 atoms): 26 to 59 s each on one H100.", "r²SCAN single point, with a search for lower electronic states, in the DFT code, 2 runs (108 to 145 atoms): 441 to 1,476 s each on 16 vCPUs (AMD EPYC, Intel Xeon).", "r²SCAN relaxations of forms, paths and saddles in the DFT code, 4 runs (108 to 109 atoms): 211 to 590 s each on 8 vCPUs (AMD EPYC, Intel Xeon)."]}